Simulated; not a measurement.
{"material": "P4₂/mnm CoF₂(100) on Pnma SnSe(100)", "family": "junctions of semiconductors and insulators", "design": {"substrate": "SnSe", "film": "CoF2", "fit": 1}, "method": "One abrupt interface between two stoichiometric slabs in vacuum, at 0 K, with the film strained to the substrate. Indices are on the axes of each space group's standard setting. Each crystal was relaxed beforehand in r²SCAN+rVV10 in VASP. The learned potential PET-MAD ranked its faces and endings, and with D3 chose the arrangement, and but for magnetic metals and some other magnets set the film's thinning and inner displacements and each slab's far face, which DFT holds as they are. r²SCAN+rVV10 in our DFT code (PAW, 480 eV, dipole correction) relaxed up to 6 Å on each side of the interface, and the same atoms of each slab alone, for up to three pairs of endings. The values are those of the pair with the highest work of separation less the cost of its two cuts, which is the potential's less what the bare slabs gain in DFT. Band edges are those of the unstrained bulk crystals in HSE06, plus any spin–orbit shift from r²SCAN in VASP, lined up by the atoms' potentials in each slab's middle, and followed to the interface along any field there.", "check_against_measurements": {"summary": "The valence offsets were compared with published measurements on 103 pairs, whatever face was measured, and the conduction offsets on 40, many of them derived from measured gaps. They were 0.91 and 0.93 eV off (root mean square). Half of the valence offsets were within 0.38 eV, but 19 missed by over 1 eV, and the worst by 3.9 eV. Sorted afterwards, those with a face that is said to be made neutral by a partly filled plane, or with a warning of a field, did no better than predicting no change, and those with a gap of over 6 eV were about 1.2 eV off. The work and the dipole are unchecked. About a fifth of the library was added after this comparison: most of its magnets, ordered alloys and semimetals, every crystal of over 24 atoms, and those with Pr, Nd or a noble gas.", "properties": {"valence offset": {"bar": "missed, with a mean error in a change of 0.92 eV, against a bar of 0.35 and 1.76 for predicting no change", "least_change_taken_as_resolved": "0.95 eV"}, "conduction offset": {"bar": "missed, with a mean error in a change of 0.70 eV, against a bar of 0.35 and 1.42 for predicting no change", "least_change_taken_as_resolved": "0.95 eV"}}}, "warnings": ["HSE06 can miss a magnet's gap by over 1 eV. It makes those of iron(III)'s and chromium(III)'s oxides too wide, and those of manganese(II)'s compounds too narrow.", "Nothing tests how far the two crystals would react in time, or whether this interface could be grown. Other faces, endings or oxygen contents can give very different values."], "caution": "Some of these results are doubtful; see the notes after them.", "substrate": {"formula": "SnSe", "space_group": "Pnma", "lattice_lengths_A": [11.486, 4.112, 4.608], "face": "(100)", "cells_in_the_ending": 1, "outer_planes_before_relaxing": "Sn, Se at 0.3 Å, Se at 2.7 Å", "on_the_relaxed_bare_face": "each element's outermost atom lies at a depth of 0.0 Å for Sn and 0.3 Å for Se", "hse06_gap_eV": 0.98, "r2scan_rvv10_gap_without_spin_orbit_coupling_eV": 0.84, "spin_orbit_coupling_included": true, "bare_ionisation_energy_eV": 4.73, "bare_electron_affinity_eV": 3.75}, "film": {"formula": "CoF2", "space_group": "P4_2/mnm", "lattice_lengths_A": [4.632, 4.632, 3.179], "face": "(100)", "cells_in_the_ending": 1, "outer_planes_before_relaxing": "F, Co at 0.9 Å, F at 1.8 Å, F at 2.3 Å", "on_the_relaxed_bare_face": "each element's outermost atom lies at a depth of 0.0 Å for F and 1.0 Å for Co", "space_group_note": "The group is that without the spins. The cell was relaxed in a magnetic order of lower symmetry.", "note": "The lattice lengths are the unstrained crystal's, and the bare levels the strained film's.", "hse06_gap_eV": 4.97, "r2scan_rvv10_gap_without_spin_orbit_coupling_eV": 1.71, "spin_orbit_coupling_included": false, "bare_ionisation_energy_eV": 8.14, "bare_electron_affinity_eV": 3.18}, "fit": "4 cells of CoF₂(100) on 3 of SnSe(100), with [010] along [001], in 56.8 Å² and 144 atoms; the film is strained by −0.5% and −3.0% in the plane and +2.6% along its normal", "values": {"valence_offset_eV": -3.32, "conduction_offset_eV": 0.66, "work_of_separation_J_per_m2": 0.26, "shortest_distance_across_A": 2.88, "interface_dipole_eV": 0.09, "alignment": "straddling (type I), with the lower conduction edge in SnSe and the higher valence edge in SnSe"}, "standard_errors": {"valence_offset_eV": 0.2, "conduction_offset_eV": 0.2, "interface_dipole_eV": 0.2}, "definitions": {"valence_offset_eV": "The film's valence edge less the substrate's.", "conduction_offset_eV": "The film's conduction edge less the substrate's.", "work_of_separation_J_per_m2": "The energy to part the interface into two relaxed slabs, with the film still strained.", "shortest_distance_across_A": "The shortest distance between an atom of the substrate and one of the film.", "interface_dipole_eV": "How far joining raises the film's levels against the substrate's, from where a common vacuum level puts them.", "standard_errors": "Rough allowances for tied endings, a field in a slab, charge in r²SCAN's bands or a semimetal's gap on the k-mesh. They aren't statistical, and leave out the method's own error."}, "search": ["the learned potential PET-MAD, with D3's dispersion, relaxed 32 placings, and has a work of separation of 0.43 J/m² for this one", "SnSe ends, before relaxing and in one cell of its face, in Sn, Se at 0.3 Å, Se at 2.7 Å", "CoF₂ ends, before relaxing and in one cell of its face, in F, Co at 0.9 Å, F at 1.8 Å, F at 2.3 Å", "the potential has no spin, and was given Zn in place of Co"], "other_endings": [], "bonding": "shortest distance across 2.88 Å (F–Sn, the film's atom first); contacts within 1.17 times their covalent radii and 0.7 Å of both atoms' shortest: none", "magnetism": ["bulk CoF₂ is antiferromagnetic, with 2.7 µB on Co, which came lowest from 7 collinear starts in VASP's r²SCAN before it was relaxed; longer and non-collinear orders weren't tried, and the real crystal's may differ", "in our DFT code's spheres, which differ from VASP's, its magnetic atoms nearest the interface have 2.5 µB on Co, against 2.5 µB on Co at the bare face; inside the slab they have 2.6 µB on Co", "CoF₂'s cells are counted as magnetic ones, and its slab's moments needn't cancel", "with spins started as in the bulk, the joined cell has 0.0 µB, and its parts 0.0"], "moments_of_the_structures_atoms_bohr_magnetons": [0.0, 0.0, 0.0, 0.0, 0.0, 0.0, 0.0, 0.0, 0.0, 0.0, 0.0, 0.0, 0.0, 0.0, 0.0, 0.0, 0.0, 0.0, 0.0, 0.0, 0.0, 0.0, 0.0, 0.0, 0.0, 0.0, 0.0, 0.0, 0.0, 0.0, 0.0, 0.0, 0.0, 0.0, 0.0, 0.0, 0.0, 0.0, 0.0, 0.0, 0.0, 0.0, 0.0, 0.0, 0.0, 0.0, 0.0, 0.0, -0.1, -2.52, -0.02, 0.02, 2.59, 0.03, -0.03, -2.58, -0.03, 0.03, 2.58, 0.03, -0.03, -2.58, -0.03, 0.03, 2.58, 0.03, -0.03, -2.58, -0.02, 0.02, 2.53, 0.1, -0.1, -2.52, -0.02, 0.02, 2.59, 0.03, -0.03, -2.58, -0.03, 0.03, 2.58, 0.03, -0.03, -2.58, -0.03, 0.03, 2.58, 0.03, -0.03, -2.58, -0.02, 0.02, 2.53, 0.09, -0.1, -2.52, -0.02, 0.02, 2.59, 0.03, -0.03, -2.58, -0.03, 0.03, 2.58, 0.03, -0.03, -2.58, -0.03, 0.03, 2.58, 0.03, -0.03, -2.58, -0.02, 0.02, 2.53, 0.09, -0.1, -2.52, -0.02, 0.02, 2.59, 0.03, -0.03, -2.58, -0.03, 0.03, 2.58, 0.03, -0.03, -2.58, -0.03, 0.03, 2.58, 0.03, -0.03, -2.58, -0.02, 0.02, 2.52, 0.09], "structure": {"cell_A": [[0.0, 4.608, 0.0], [-12.337, 0.0, 0.0], [0.0, 0.0, 56.0]], "symbols": "Sn Se Se Sn Sn Se Se Sn Sn Se Se Sn Sn Se Se Sn Sn Se Se Sn Sn Se Se Sn Sn Se Se Sn Sn Se Se Sn Sn Se Se Sn Sn Se Se Sn Sn Se Se Sn Sn Se Se Sn F Co F F Co F F Co F F Co F F Co F F Co F F Co F F Co F F Co F F Co F F Co F F Co F F Co F F Co F F Co F F Co F F Co F F Co F F Co F F Co F F Co F F Co F F Co F F Co F F Co F F Co F F Co F F Co F F Co F F Co F F Co F F Co F", "substrate_atoms": 48, "positions_from_the_learned_potential_A": [[-5.16, 4.13, 7.14], [-7.21, 2.27, 7.45], [-5.16, 4.58, 9.85], [-7.21, 1.81, 10.15], [-5.14, 2.87, 12.91], [-7.2, 0.09, 13.24], [-5.14, 2.39, 15.63], [-7.2, 0.56, 15.97], [-5.14, 4.04, 18.65], [-7.2, 2.22, 18.99], [-5.14, 4.52, 21.38], [-7.2, 1.74, 21.71], [-5.11, 2.85, 24.46], [-7.17, 0.07, 24.76], [-5.11, 2.39, 27.14], [-7.16, 0.55, 27.51], [-1.04, 4.13, 7.14], [-3.1, 2.27, 7.45], [-1.05, 4.58, 9.85], [-3.1, 1.81, 10.15], [-1.03, 2.87, 12.91], [-3.08, 0.09, 13.24], [-1.03, 2.39, 15.63], [-3.08, 0.56, 15.97], [-1.03, 4.04, 18.65], [-3.08, 2.22, 18.99], [-1.03, 4.52, 21.38], [-3.08, 1.74, 21.71], [-1.0, 2.85, 24.47], [-3.06, 0.07, 24.73], [-1.0, 2.38, 27.15], [-3.05, 0.55, 27.49], [-9.27, 4.13, 7.14], [-11.32, 2.27, 7.45], [-9.27, 4.58, 9.85], [-11.33, 1.81, 10.15], [-9.25, 2.87, 12.91], [-11.31, 0.09, 13.24], [-9.25, 2.39, 15.63], [-11.31, 0.56, 15.97], [-9.25, 4.04, 18.65], [-11.31, 2.22, 18.99], [-9.25, 4.52, 21.38], [-11.31, 1.74, 21.71], [-9.23, 2.85, 24.47], [-11.28, 0.08, 24.72], [-9.23, 2.39, 27.15], [-11.28, 0.54, 27.48], [-3.84, 3.81, 48.86], [-5.38, 4.42, 47.88], [-3.83, 0.9, 47.02], [-5.38, 3.16, 46.33], [-3.83, 2.15, 45.46], [-5.38, 1.19, 44.57], [-3.83, 3.5, 43.97], [-5.38, 4.45, 43.06], [-3.83, 0.77, 42.13], [-5.38, 3.07, 41.61], [-3.83, 2.15, 40.69], [-5.38, 1.23, 39.76], [-3.83, 3.53, 39.24], [-5.38, 4.45, 38.31], [-3.83, 0.77, 37.38], [-5.38, 3.07, 36.86], [-3.83, 2.15, 35.93], [-5.37, 1.21, 35.0], [-3.83, 3.46, 34.37], [-5.37, 4.45, 33.56], [-3.83, 0.82, 32.63], [-5.38, 3.23, 31.93], [-3.85, 2.13, 31.16], [-5.38, 1.45, 30.15], [-6.92, 3.81, 48.86], [-8.46, 4.42, 47.88], [-6.92, 0.9, 47.02], [-8.46, 3.16, 46.33], [-6.92, 2.15, 45.46], [-8.46, 1.19, 44.57], [-6.92, 3.5, 43.97], [-8.46, 4.45, 43.06], [-6.92, 0.77, 42.13], [-8.46, 3.07, 41.61], [-6.92, 2.15, 40.69], [-8.46, 1.23, 39.76], [-6.92, 3.53, 39.24], [-8.46, 4.45, 38.31], [-6.92, 0.77, 37.38], [-8.46, 3.07, 36.86], [-6.92, 2.15, 35.93], [-8.47, 1.21, 34.99], [-6.92, 3.46, 34.37], [-8.46, 4.45, 33.56], [-6.92, 0.82, 32.64], [-8.46, 3.22, 31.93], [-6.91, 2.12, 31.17], [-8.45, 1.47, 30.14], [-10.01, 3.81, 48.86], [-11.55, 4.42, 47.88], [-10.0, 0.9, 47.02], [-11.55, 3.16, 46.33], [-10.0, 2.15, 45.46], [-11.54, 1.19, 44.57], [-10.0, 3.5, 43.97], [-11.54, 4.45, 43.06], [-10.0, 0.77, 42.13], [-11.54, 3.07, 41.61], [-10.0, 2.15, 40.69], [-11.54, 1.23, 39.76], [-10.0, 3.53, 39.24], [-11.54, 4.45, 38.31], [-10.0, 0.77, 37.38], [-11.54, 3.07, 36.86], [-10.0, 2.15, 35.93], [-11.55, 1.22, 34.98], [-10.01, 3.47, 34.37], [-11.55, 4.46, 33.55], [-10.01, 0.82, 32.61], [-11.55, 3.22, 31.93], [-9.99, 2.14, 31.15], [-11.54, 1.57, 30.07], [-0.75, 3.81, 48.86], [-2.29, 4.42, 47.88], [-0.75, 0.9, 47.02], [-2.29, 3.16, 46.33], [-0.75, 2.15, 45.46], [-2.29, 1.19, 44.57], [-0.75, 3.5, 43.97], [-2.29, 4.45, 43.06], [-0.75, 0.77, 42.13], [-2.29, 3.07, 41.61], [-0.75, 2.15, 40.69], [-2.29, 1.23, 39.76], [-0.75, 3.53, 39.24], [-2.29, 4.45, 38.31], [-0.75, 0.77, 37.38], [-2.29, 3.07, 36.86], [-0.75, 2.15, 35.93], [-2.29, 1.21, 34.98], [-0.75, 3.47, 34.37], [-2.29, 4.46, 33.55], [-0.75, 0.82, 32.59], [-2.3, 3.22, 31.92], [-0.76, 2.15, 31.14], [-2.31, 1.53, 30.1]], "relaxed_positions_A": [[-5.16, 4.13, 7.14], [-7.21, 2.27, 7.45], [-5.16, 4.58, 9.85], [-7.21, 1.81, 10.15], [-5.14, 2.87, 12.91], [-7.2, 0.09, 13.24], [-5.14, 2.39, 15.63], [-7.2, 0.56, 15.97], [-5.14, 4.04, 18.65], [-7.2, 2.22, 18.99], [-5.14, 4.52, 21.38], [-7.2, 1.74, 21.71], [-5.12, 2.84, 24.45], [-7.17, 0.07, 24.76], [-5.11, 2.38, 27.15], [-7.16, 0.52, 27.45], [-1.04, 4.13, 7.14], [-3.1, 2.27, 7.45], [-1.05, 4.58, 9.85], [-3.1, 1.81, 10.15], [-1.03, 2.87, 12.91], [-3.08, 0.09, 13.24], [-1.03, 2.39, 15.63], [-3.08, 0.56, 15.97], [-1.03, 4.04, 18.65], [-3.08, 2.22, 18.99], [-1.03, 4.52, 21.38], [-3.08, 1.74, 21.71], [-1.0, 2.83, 24.47], [-3.06, 0.07, 24.74], [-1.0, 2.36, 27.18], [-3.06, 0.5, 27.44], [-9.27, 4.13, 7.14], [-11.32, 2.27, 7.45], [-9.27, 4.58, 9.85], [-11.33, 1.81, 10.15], [-9.25, 2.87, 12.91], [-11.31, 0.09, 13.24], [-9.25, 2.39, 15.63], [-11.31, 0.56, 15.97], [-9.25, 4.04, 18.65], [-11.31, 2.22, 18.99], [-9.25, 4.52, 21.38], [-11.31, 1.74, 21.71], [-9.23, 2.83, 24.46], [-11.29, 0.07, 24.72], [-9.23, 2.37, 27.17], [-11.28, 0.49, 27.43], [-3.84, 3.83, 48.83], [-5.38, 4.44, 47.85], [-3.84, 0.92, 46.99], [-5.38, 3.17, 46.3], [-3.83, 2.17, 45.43], [-5.38, 1.2, 44.54], [-3.83, 3.51, 43.94], [-5.38, 4.47, 43.03], [-3.83, 0.78, 42.1], [-5.38, 3.09, 41.58], [-3.83, 2.16, 40.66], [-5.38, 1.24, 39.73], [-3.83, 3.55, 39.21], [-5.38, 4.47, 38.28], [-3.83, 0.78, 37.35], [-5.38, 3.09, 36.83], [-3.83, 2.16, 35.9], [-5.38, 1.2, 35.01], [-3.83, 3.49, 34.39], [-5.37, 4.47, 33.52], [-3.83, 0.87, 32.65], [-5.38, 3.23, 31.94], [-3.85, 2.14, 31.1], [-5.38, 1.39, 30.2], [-6.92, 3.83, 48.83], [-8.46, 4.44, 47.85], [-6.92, 0.92, 46.99], [-8.46, 3.17, 46.3], [-6.92, 2.17, 45.43], [-8.46, 1.2, 44.54], [-6.92, 3.51, 43.94], [-8.46, 4.47, 43.03], [-6.92, 0.78, 42.1], [-8.46, 3.09, 41.58], [-6.92, 2.16, 40.66], [-8.46, 1.24, 39.73], [-6.92, 3.55, 39.21], [-8.46, 4.47, 38.28], [-6.92, 0.78, 37.35], [-8.46, 3.09, 36.83], [-6.92, 2.16, 35.9], [-8.46, 1.2, 35.0], [-6.92, 3.49, 34.4], [-8.47, 4.47, 33.51], [-6.92, 0.87, 32.67], [-8.46, 3.22, 31.94], [-6.92, 2.13, 31.12], [-8.45, 1.41, 30.18], [-10.01, 3.83, 48.83], [-11.55, 4.44, 47.85], [-10.0, 0.92, 46.99], [-11.55, 3.17, 46.3], [-10.0, 2.17, 45.43], [-11.55, 1.2, 44.54], [-10.0, 3.51, 43.94], [-11.54, 4.47, 43.03], [-10.0, 0.78, 42.1], [-11.54, 3.09, 41.58], [-10.0, 2.16, 40.66], [-11.54, 1.24, 39.73], [-10.0, 3.55, 39.21], [-11.54, 4.47, 38.28], [-10.0, 0.78, 37.35], [-11.54, 3.09, 36.83], [-10.0, 2.16, 35.9], [-11.55, 1.2, 34.99], [-10.01, 3.49, 34.39], [-11.55, 4.48, 33.5], [-10.01, 0.87, 32.63], [-11.54, 3.22, 31.94], [-9.99, 2.16, 31.09], [-11.54, 1.52, 30.11], [-0.75, 3.83, 48.83], [-2.29, 4.44, 47.85], [-0.75, 0.92, 46.99], [-2.29, 3.17, 46.3], [-0.75, 2.17, 45.43], [-2.29, 1.2, 44.54], [-0.75, 3.51, 43.94], [-2.29, 4.47, 43.03], [-0.75, 0.78, 42.1], [-2.29, 3.09, 41.58], [-0.75, 2.16, 40.66], [-2.29, 1.24, 39.73], [-0.75, 3.55, 39.21], [-2.29, 4.47, 38.28], [-0.75, 0.78, 37.35], [-2.29, 3.09, 36.83], [-0.75, 2.16, 35.9], [-2.29, 1.2, 35.0], [-0.75, 3.5, 34.39], [-2.29, 4.48, 33.5], [-0.75, 0.87, 32.61], [-2.3, 3.23, 31.94], [-0.76, 2.17, 31.07], [-2.31, 1.47, 30.14]], "largest_force_eV_per_A": 0.05}, "notes_on_the_results": {"warnings": ["In r²SCAN's narrower gaps the two crystals' bands overlap, so charge that passes between them may make the offsets too small.", "CoF₂'s d shells can be filled in several ways of nearly equal energy, and no lower one was sought, in the bulk or in a slab. Its gap and the work are less sure for that."]}, "run_times": ["structure search with the learned potential PET-MAD and D3 (144 atoms): 314 s on 16 vCPUs (AMD EPYC).", "r²SCAN+rVV10 potentials and edges of a bulk crystal in our DFT code, 2 runs (6 to 8 atoms): 6 to 18 s each on 16 vCPUs (AMD EPYC).", "HSE06 band edges of a bulk crystal in our DFT code, 2 runs (6 to 8 atoms): 8 to 15 s each on 16 vCPUs (AMD EPYC).", "r²SCAN+rVV10 relaxation of a slab in our DFT code, 3 runs (48 to 144 atoms): 41 to 1,573 s each on 16 vCPUs (AMD EPYC, Intel Xeon).", "r²SCAN+rVV10 single point of a slab in our DFT code (144 atoms): 1,016 s on 60 vCPUs (Intel Xeon).", "r²SCAN+rVV10 single point of a slab in our DFT code, 2 runs (48 to 96 atoms): 44 to 355 s each on 16 vCPUs (AMD EPYC)."]}